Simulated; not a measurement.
{"formula": "Ra4SeS3", "space_group": "Cmmm", "property": "band gap", "method": {"name": "HSE06, without phonons or spin–orbit coupling, but for the values that name the coupling", "program": "dft", "known_error": "In our tests on 150 semiconductors to which it gave 1 to 4 eV, HSE06 missed the measured gap by 0.3 eV on average, and was up to about 1 eV too narrow in ionic ones."}, "notes": ["The change that spin–orbit coupling makes to the gap is from HSE06 made self-consistent with it.", "In our tests on 16 gaps under 4 eV, HSE06 with the coupling was 0.2 eV narrower than measured on average, and it can be 1 eV narrower in an ionic crystal.", "The remaining notes are on the crystal's structure and ground state.", "Nearly all the compounds of Ra from which the hull is built are copies of like elements' compounds, so a missing competing phase is likelier than usual."], "values": {"band_gap_eV": 3.19, "gap_type": "direct", "valence_top_at": "Γ", "conduction_bottom_at": "Γ", "least_direct_gap_eV": 3.19, "band_gap_with_spin_orbit_eV": 2.98, "least_direct_gap_with_spin_orbit_eV": 2.98}, "structure": {"cell": {"a": 9.392, "b": 13.282, "c": 4.695}, "sites": [["Ra", "4g", 0.2445, 0, 0], ["Ra", "4j", 0, 0.2473, 0.5], ["Se", "2c", 0.5, 0, 0.5], ["S", "2d", 0, 0, 0.5], ["S", "4e", 0.25, 0.25, 0]], "relaxed_in": "r²SCAN+rVV10", "starting_structure": "a guess, made by putting other elements into another crystal's structure, with its cell estimated from like compounds, by learned potentials and a fit to DFT's volumes"}, "ground_state": {"method": "r²SCAN+rVV10", "program": "dft", "energy_above_hull_meV_per_atom": 5, "band_gap_eV": 2.61, "band_gap_with_spin_orbit_eV": 2.43, "magnetic_order": "none"}, "run_times": {"this_property": ["HSE06 single point with band energies, 2 runs (8 atoms): 24 s (12 k-points, bands at 1 k-point) and 27 s (45 k-points, bands at 8 k-points) on 16 vCPUs.", "HSE06+SOC single point with band energies (8 atoms, 12 k-points, bands at 1 k-point): 5.5 min on 32 vCPUs (AMD EPYC).", "Together these used 3.2 vCPU-hours."]}}